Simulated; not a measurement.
{"reaction": "W(NH2)Cl4 + NH3 → W(NH2)2Cl3 + HCl", "what": "Protolysis in the gas: the NH2 of NH3 takes the place of Cl on W, and that leaves with its H.", "about": "One reaction of two uncharged molecules in the gas. The first is a precursor for atomic layer or chemical vapour deposition, a fragment of one or the product of its earlier exchanges, and the other a co-reactant, etchant, by-product or radical that it may meet. Such reactions run where doses overlap, and are only analogues of those on a surface. The reaction was listed by rule, so the same pair may react faster in another way, and its molecules may never have been made. Each is taken as a monomer, though some, such as BH3 and many of Al's, dimerise. Formulas show which atoms are joined, and no multiple bonds.", "method": {"program": "PySCF 2.15.1, in Gaussian basis sets with density fitting. Elements beyond Kr have scalar-relativistic core potentials, and lighter ones no relativity.", "search": "The learned potential OrbMol-v2 searched each molecule's shapes, conformers and spins. It sought the path from random guesses with the bonds half made, and by drawing the free molecules together, and followed each saddle down on both sides. Isomers of one complex are taken to interconvert freely.", "structures": "The lowest few forms of each molecule and the lowest path's saddles were relaxed in ωB97X-D3(BJ), in def2-TZVP with def2-SVP on C and H. So were that path's intermediates, and the reactants' complex and the deepest one where the potential binds them by over 34 kJ/mol, in one whole spin. That functional also gave the harmonic vibrations (by finite differences), the dipoles, the Mayer bond orders and the Hirshfeld charges, whose free atoms are spherical, spin-restricted Hartree–Fock ones.", "energies": "Single points on those structures in def2-TZVPD, with no counterpoise correction. ωB97M-V is the main method, and each molecule has the spin that is lowest in it. Open shells are unrestricted, and so is a singlet saddle, pair's complex or molecule with a partly filled d shell, where ωB97X-D3(BJ) finds that lower. Those states were tested for stability only in that functional, from which the others start. The d⁰ molecules of Cr, Ru and Os were tested too, unless a doubt says otherwise, but are taken as open shells only where all four functionals prefer that by 8 kJ/mol or more, since exact exchange favours it. Other singlet molecules are restricted and untested. r²SCAN has no exact exchange, and usually puts barriers too low. Spin–orbit coupling is left out, but for the levels of free O, OH and halogen atoms, which are from separate first-order PBE0 runs in our DFT code.", "CCSD(T)": "On restricted Hartree–Fock orbitals with a frozen core, in def2-TZVPP, plus MP2's change on going to def2-QZVPP. It isn't extrapolated to a complete basis. Transition metals' outer s and p shells, and the d shells of Ga to Br and In to I, are correlated in these valence bases with no counterpoise correction, which overbinds their saddles and complexes (by up to 26 kJ/mol, or 39%, in a few tests in MP2).", "thermal_terms": "Ideal gases at 1 bar, of rigid rotors with unscaled harmonic vibrations, each in one conformer. The entropy of modes under about 100 cm⁻¹ is damped by Grimme's formula. All the methods share these terms.", "rates": "Transition-state theory from the free reactants over each saddle, with Eckart's tunnelling. That is in series with their meeting, as hard spheres 5 Å across, and with the products' parting, by detailed balance with such a meeting (or for a single product, with its falling apart at kT/h). They're forward rates, in the limit of high pressure, with any complex in a steady state. An error of 10 kJ/mol changes one eightfold at 300 °C. The shared entropies' error can be tenfold too, and isn't in the spread."}, "known_errors": ["Against measurements on small molecules, ωB97M-V missed three of our five marks. Its reaction enthalpies are off by 7 kJ/mol on average (8%) in 27 cases with no transition metal, which passed, and by 20 (24%) in 14 with one, which missed. Its 16 rates of abstraction are off threefold on average, which passed. Its 12 other rates are off twentyfold, and their changes between like cases by 106%, which missed. The worst are its only two of transition metals: Ti(NMe2)4 with NH3 is ten million times too slow, for no known reason, and Fe(CO)4 with H2, which changes spin, 20,000 times too fast. Its 20 activation energies are off by 7 kJ/mol (42%), which missed. In that order CCSD(T), which lacks that Ti case, is off by 6%, 16%, elevenfold, eightfold and 21%. Four more cases have no calculated rate. Nearly all the rates are of silanes and germanes, and none is of Mo, W, Ru, Rh or Ir, nor of an exchange between centres, a silylation, an addition to an oxo or a transfer of O.", "In 47 random cases with a rate, most of them small, a separate search from other random starts gave one over ten times higher in 1 (2%), by 300,000 times, and over ten times lower in 2.", "DFT refines only the potential's lowest saddle for a stage, unless that fails. "], "molecules": {"W(NH2)Cl4": {"spin": "doublet", "reacting_bonds": ["W–Cl 2.25 Å, order 1.15"], "charges_e": ["W +0.55"], "dipole_D": 2.42, "symmetry_number": 2}, "NH3": {"spin": "singlet", "reacting_bonds": ["H–N 1.01 Å, order 1.00"], "dipole_D": 1.7, "symmetry_number": 3}, "W(NH2)2Cl3": {"spin": "doublet", "reacting_bonds": ["W–N 1.92 Å, order 1.28"], "charges_e": ["W +0.57"], "dipole_D": 2.04, "symmetry_number": 2}, "HCl": {"spin": "singlet", "reacting_bonds": ["H–Cl 1.28 Å, order 0.99"], "dipole_D": 1.26, "symmetry_number": 1}}, "reaction_enthalpy_at_298_K_kJ_mol": {"ωB97M-V": 9.4, "PW6B95-D3(BJ)": 18.8, "PBE0-D3(BJ)": 17.1, "r²SCAN-D4": 19.2, "CCSD(T)": 7.3, "range": "11.9 kJ/mol, 83% of their mean size", "signs": "agree"}, "of_which_zero_point_kJ_mol": -6.2, "reaction_entropy_at_298_K_J_mol_K": -9.7, "ωB97M-V_reaction_free_energy_at_1_bar_kJ_mol": {"100 °C": 12.8, "200 °C": 13.3, "300 °C": 13.5, "400 °C": 13.6}, "paths": [{"whole_spin": "doublet", "tries": 288, "path": "The lowest found. A lower one may exist.", "stages": [{"saddle_between": "the reactants' complex and the products' complex, by descents in DFT", "imaginary_mode_cm-1": "91i", "enthalpy_over_the_free_reactants_at_298_K_kJ_mol": {"ωB97M-V": 20.2, "PW6B95-D3(BJ)": 26.9, "PBE0-D3(BJ)": 20.1, "r²SCAN-D4": 20.6, "CCSD(T)": 19.8, "range": "7.1 kJ/mol, 33% of their mean size", "signs": "agree"}, "of_which_zero_point_kJ_mol": -2.4, "entropy_at_298_K_J_mol_K": -153.8, "parting": ["W–Cl 3.09 Å, order 0.24", "H–N 1.74 Å, order 0.11"], "forming": ["W–N 2.01 Å, order 0.98", "H–Cl 1.33 Å, order 0.83"], "charge_on_the_first_reactants_atoms_e": -0.04, "spin_on_them": 0.99, "structure_Å": "W 0.00 0.00 0.00; Cl -0.50 0.37 -2.23; Cl 1.21 -2.76 -0.66; Cl -1.70 -1.44 0.41; Cl 0.91 -0.05 2.12; N -0.67 1.72 0.38; H -0.59 2.15 1.30; H -1.10 2.31 -0.32; N 1.91 0.12 -0.61; H 2.63 0.34 0.06; H 1.88 -1.61 -0.77; H 2.12 0.49 -1.53"}], "lowest_complexes_found": [{"what": "the reactants' complex", "enthalpy_over_the_free_reactants_at_298_K_kJ_mol": {"ωB97M-V": -105.0, "PW6B95-D3(BJ)": -99.2, "PBE0-D3(BJ)": -102.8, "r²SCAN-D4": -99.9, "range": "5.8 kJ/mol, 6% of their mean size", "signs": "agree"}, "entropy_at_298_K_J_mol_K": -145.3, "parting": ["W–Cl 2.31 Å, order 1.05", "H–N 1.02 Å, order 0.95"], "forming": ["W–N 2.31 Å, order 0.44", "H–Cl 2.66 Å, order 0.00"], "charge_on_the_first_reactants_atoms_e": -0.25, "spin_on_them": 0.98}]}], "rates": {"°C": [100, 200, 300, 400], "log10_rate_constant_cm3_per_molecule_and_s": {"ωB97M-V": [-17.3, -16.5, -15.9, -15.5], "PW6B95-D3(BJ)": [-18.2, -17.2, -16.5, -16.0], "PBE0-D3(BJ)": [-17.3, -16.5, -15.9, -15.5], "r²SCAN-D4": [-17.3, -16.5, -16.0, -15.5], "CCSD(T)": [-17.2, -16.5, -15.9, -15.5], "range": [1.0, 0.7, 0.6, 0.5]}, "ωB97M-V_log10_chance_per_collision": [-8.0, -7.3, -6.8, -6.4], "ωB97M-V_limited_at_300_°C_by": "a saddle", "ωB97M-V_tunnelling_factor_at_the_highest_saddle": [1.0, 1.0, 1.0, 1.0]}, "doubts": ["An open 5d shell has strong spin–orbit coupling, which is left out, and can move these energies by tens of kJ/mol."], "run_times": ["search over shapes, conformers and spins, with the learned potential OrbMol-v2, 4 runs (2 to 10 atoms): 10 to 40 s each on 4 vCPUs (AMD EPYC, Intel Xeon).", "ωB97X-D3(BJ) relaxations and vibrations, and single points in four functionals, in PySCF (8 atoms): 1,507 s on 16 vCPUs (AMD EPYC).", "ωB97X-D3(BJ) relaxations and vibrations, and single points in four functionals, in PySCF, 2 runs (2 to 4 atoms): 8 to 16 s each on 4 vCPUs (AMD EPYC).", "ωB97X-D3(BJ) relaxations and vibrations, and single points in four functionals, in PySCF (10 atoms): 1,753 s on 8 vCPUs (AMD EPYC).", "search for a reaction's path, with the learned potential OrbMol-v2, 2 runs (12 atoms): 436 to 645 s each on 16 vCPUs (AMD EPYC).", "ωB97X-D3(BJ) saddle search and vibrations, and single points in four functionals, in PySCF (12 atoms): 5,441 s on 8 vCPUs (AMD EPYC).", "ωB97X-D3(BJ) relaxation of a complex, its vibrations, and single points in four functionals, in PySCF (12 atoms): 2,850 s on 8 vCPUs (AMD EPYC).", "CCSD(T) in a triple-zeta basis, and MP2 in that and a quadruple-zeta one, in PySCF (12 atoms): 13,389 s on 32 vCPUs (AMD EPYC).", "CCSD(T) in a triple-zeta basis, and MP2 in that and a quadruple-zeta one, in PySCF, 2 runs (8 to 10 atoms): 3,514 to 7,755 s each on 16 vCPUs (AMD EPYC).", "CCSD(T) in a triple-zeta basis, and MP2 in that and a quadruple-zeta one, in PySCF, 2 runs (2 to 4 atoms): 4 to 8 s each on 4 vCPUs (AMD EPYC)."]}